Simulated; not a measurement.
{"formula": "In4P6N12S", "space_group": "Cm", "property": "Seebeck coefficient against doping and temperature", "of": {"carriers": "electrons"}, "method": {"name": "Boltzmann equation at a constant relaxation time, on r²SCAN's bands with spin–orbit coupling", "program": "The DFT code and BoltzTraP2 26.3.1", "known_error": "In our tests on 18 doped crystals with gaps under 1 eV in r²SCAN, it missed 76 measured coefficients by 24 μV/K in the median, and nine in ten by under 100."}, "notes": ["BoltzTraP2 interpolated the bands from 155 k-points that symmetry leaves distinct, and misses further points near the edges by about 1 meV.", "Each mass is that of one parabolic band with as many electrons and the same conductivity or Seebeck coefficient. Those are of the electrons alone, and count the undoped crystal's own among them.", "The values without an axis are for grains of all orientations side by side. In so low a symmetry the axes are the conductivity's principal ones, which are found anew at each doping and temperature.", "While one sign of carrier conducts, the coefficient depends on how the relaxation time changes with energy, and not on its length. The second set of values has scattering in proportion to the density of states, which in doped crystals missed measurements by more, nearly always falling short, and sometimes had the wrong sign.", "Doping only moves the Fermi level in the static crystal's bands, which is crude at 10²¹ per cm³. Phonon drag and polarons are left out, and whether the crystal can be so doped or so heated isn't calculated."], "caution": "Some of these results are doubtful; see the notes after them.", "values": {"net_doping_per_cm3": [1e+18, 1e+19, 1e+20, 1e+21], "seebeck_coefficient_microvolt_per_K": {"300 K": [-540, -344, -169, -72], "600 K": [-664, -466, -276, -117], "900 K": [-333, -514, -331, -148]}, "seebeck_coefficient_with_scattering_by_density_of_states_microvolt_per_K": {"300 K": [-465, -270, -94, -3], "600 K": [-569, -372, -181, -34], "900 K": [-409, -433, -244, -72]}, "seebeck_coefficient_by_axis_microvolt_per_K": {"best conducting": {"300 K": [-545, -350, -175, -70], "600 K": [-666, -469, -278, -115], "900 K": [-343, -514, -329, -144]}, "second": {"300 K": [-537, -341, -167, -83], "600 K": [-669, -472, -282, -126], "900 K": [-537, -529, -338, -156]}, "third": {"300 K": [-531, -335, -158, -57], "600 K": [-648, -451, -261, -107], "900 K": [-79, -485, -322, -145]}}, "conductivity_over_relaxation_time_1e18_per_ohm_m_s": {"300 K": [0.019, 0.19, 1.8, 12], "600 K": [0.014, 0.14, 1.3, 9.5], "900 K": [0.021, 0.099, 0.95, 7.6]}, "conductivity_over_relaxation_time_by_axis_1e18_per_ohm_m_s": {"best conducting": {"300 K": [0.029, 0.29, 2.7, 19], "600 K": [0.021, 0.21, 2.0, 15], "900 K": [0.032, 0.15, 1.5, 12]}, "second": {"300 K": [0.017, 0.17, 1.6, 11], "600 K": [0.012, 0.12, 1.2, 9.1], "900 K": [0.017, 0.093, 0.89, 7.4]}, "third": {"300 K": [0.012, 0.12, 1.0, 5.3], "600 K": [0.0074, 0.074, 0.69, 4.5], "900 K": [0.015, 0.052, 0.48, 3.6]}}, "undoped_seebeck_coefficient_microvolt_per_K": {"600 K": -103, "900 K": -73}, "undoped_seebeck_coefficient_with_scattering_by_density_of_states_microvolt_per_K": {"600 K": -446, "900 K": -246}, "undoped_seebeck_coefficient_by_axis_microvolt_per_K": {"best conducting": {"600 K": -31, "900 K": -8}, "second": {"600 K": 109, "900 K": 74}, "third": {"600 K": -516, "900 K": -396}}, "undoped_conductivity_over_relaxation_time_1e18_per_ohm_m_s": {"600 K": 0.00046, "900 K": 0.018}, "undoped_conductivity_over_relaxation_time_by_axis_1e18_per_ohm_m_s": {"best conducting": {"600 K": 0.00071, "900 K": 0.028}, "second": {"600 K": 0.00037, "900 K": 0.015}, "third": {"600 K": 0.00031, "900 K": 0.012}}, "undoped_carriers_of_each_sign_per_cm3": {"600 K": 1.9e+16, "900 K": 1e+18}, "fermi_level_above_the_conduction_band_bottom_eV": {"300 K": [-0.1, -0.04, 0.04, 0.16], "600 K": [-0.27, -0.15, -0.02, 0.14], "900 K": [-0.43, -0.29, -0.11, 0.09]}, "conductivity_mass_in_electron_masses": {"300 K": [1.5, 1.5, 1.6, 2.4], "600 K": [2.1, 2.1, 2.2, 3.0], "900 K": [2.9, 2.9, 3.0, 3.7]}, "seebeck_mass_in_electron_masses": {"300 K": [1.4, 1.4, 1.6, 2.5], "600 K": [1.9, 1.9, 1.9, 2.2], "900 K": [2.0, 2.0, 2.0, 2.0]}, "highest_power_factor_over_relaxation_time_1e10_W_per_m_K2_s": {"300 K": 6.4, "600 K": 14, "900 K": 17}, "doping_at_that_power_factor_per_cm3": {"300 K": 7e+20, "600 K": 5e+20, "900 K": 7e+20}, "seebeck_coefficient_at_that_power_factor_microvolt_per_K": {"300 K": -87, "600 K": -156, "900 K": -180}, "with_a_coefficient_of_at_least_100_microvolt_per_K": {"highest_power_factor_over_relaxation_time_1e10_W_per_m_K2_s": {"300 K": 6.2}, "doping_at_that_power_factor_per_cm3": {"300 K": 4e+20}, "seebeck_coefficient_at_that_power_factor_microvolt_per_K": {"300 K": -100}}, "gap_of_these_bands_eV": 0.99}, "structure": {"cell": {"a": 8.761, "b": 11.807, "c": 7.432, "beta": 126.12}, "sites": [["In", "2a", 0, 0, 0], ["In", "2a", 0.2302, 0, 0.534], ["In", "4b", 0.2799, 0.3238, 0.2581], ["P", "4b", 0.0848, 0.3749, 0.4992], ["P", "4b", 0.3357, 0.1283, -0.0034], ["P", "4b", 0.4539, 0.2558, 0.7496], ["N", "2a", 0.2679, 0, 0.9666], ["N", "2a", 0.5191, 0, 0.5138], ["N", "4b", 0.0229, 0.337, 0.249], ["N", "4b", 0.1683, 0.211, 0.9675], ["N", "4b", 0.3134, 0.3643, 0.6621], ["N", "4b", 0.379, 0.1533, 0.8181], ["N", "4b", 0.4609, 0.2173, 0.5388], ["S", "2a", 0.7154, 0, 0.0677]], "relaxed_in": "r²SCAN", "starting_structure": "a guess, made by putting other elements into another crystal's structure, and relaxing or resizing it with learned potentials"}, "ground_state": {"method": "r²SCAN", "program": "dft", "energy_above_hull_meV_per_atom": 80, "magnetic_order": "none"}, "notes_on_the_results": {"notes": ["The undoped crystal's own electrons and holes change the coefficient by 10 μV/K or more up to 10¹⁹ per cm³ at 900 K, and the second set's often at heavier doping and lower temperature too. Those values hang on the gap, and on giving electrons and holes the same relaxation time. r²SCAN usually makes a gap too narrow. HSE06 gives these bands a gap of 1.52 eV.", "The bands have a gap of 0.99 eV, against a gap of 0.99 eV without spin–orbit coupling.", "Within 0.3 eV of their bottom, the conduction bands have minima at Γ (one valley), at the zone-boundary point k = (1, 0, −0.5) (one valley, 0.17 eV higher) and at Γ (one valley, 0.25 eV higher). Here k is in the reciprocal axes of the conventional cell. Valleys with a barrier of under 15 meV between them count as one.", "The undoped values hang on the gap, and the coefficient above all on the assumption that electrons and holes have the same relaxation time. At 600 K they hold only for a perfect crystal, since a real one's defects can outnumber so few carriers. At 300 K the gap is too wide for the sums to give them.", "The highest power factor is sought among the dopings of 10¹⁷ to 10²¹ per cm³ that give the coefficient the carriers' own sign, and leave the Fermi level within 0.5 eV of the gap. At 300 K its coefficient is under 100 μV/K in size, so the carriers' own conduction of heat would leave a poor thermoelectric.", "The remaining notes are on the crystal's structure and ground state.", "At its size, the gap in r²SCAN is typically 20 to 40% too narrow, by our tests, and can be under half the real one."]}, "run_times": {"this_property": ["r²SCAN+SOC single point with band energies, 2 runs (23 atoms, 3×3×3 k-mesh): 41 s (bands at 39 k-points) and 2.2 min (bands at 156 k-points) on 16 vCPUs (AMD EPYC).", "BoltzTraP2, band interpolation and Boltzmann transport (23 atoms, 8 bands, 155 irreducible k-points): 3 s on 4 vCPUs (AMD EPYC).", "BoltzTraP2, band interpolation and search for valleys (23 atoms, 8 bands, 155 irreducible k-points): 2 s on 4 vCPUs (AMD EPYC).", "Together these used 46 vCPU-minutes."]}}